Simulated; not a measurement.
{"property": "nucleation of a metal on a surface: a small cluster, flat against heaped", "metal": "W", "atoms": 2, "substrate": "Si(111), with one CH₃ on each top Si atom", "series": ["W clusters on Si(111), with one CH₃ on each top Si atom, by the number of atoms", "Clusters of 2 atoms on Si(111), with one CH₃ on each top Si atom, by the metal", "Clusters of 2 W atoms, by the substrate"], "slab": "The slab was cut from the bulk crystal, with 3 bilayers and an H-capped back. The lowest bilayer and its H are held. Its cell has 99 atoms. A cluster on top may be only metastable, and bindings can't be compared between metals here.", "method": "Plane-wave PAW DFT, with a dipole correction, a 2×2 k-mesh and 0.03 eV of Gaussian smearing, from which the energies are extrapolated to none. r²SCAN+rVV10 (cutoff 510 eV) chose the structures. PBEsol (510 eV) and rev-vdW-DF2 (510 eV) relaxed those again wherever they give a value, with no wider search. All are on r²SCAN+rVV10's lattice. HSE06+D3(BJ) (510 eV) gives single points on r²SCAN+rVV10's structures. In the DFT code each final energy had a search for lower electronic states with collinear spins, which doesn't try every magnetic order. There is no spin–orbit, zero-point or thermal term, and no vibrations were calculated. The free atom is in each method's lowest state, which needn't be the real atom's.", "search": "The learned potentials PET-MAD-S v1.6.0 and PET-OMat-S v1.0.0 (with D3) and a third one relaxed 350 random, grown and altered starts, and any that split or came within 4.3 Å of its periodic image was dropped. r²SCAN+rVV10 at 450 eV on a 1×1 k-mesh shifted off Γ began to relax 16 of their low structures, and went on with 8, of which 4 had the full settings. A potential also chose some of the relaxations' steps, but every structure here ends on DFT's own forces (at most 0.06 eV/Å, or 0.08 in the other relaxed methods).", "definitions": "A cluster is heaped if an atom sits on top of others, or stands over 1.2 Å above one and clearly further from the slab, so an upright one counts. Any other is called flat, and can be tilted, puckered or even three-dimensional. Either may be a saddle. One under which a bond of the slab has parted counts apart, as reacted. Reactions, alloying and defects weren't searched for. But for their difference, the energies are of the lower of flat and heaped, and a positive binding is a gain.", "known_errors": "This method missed our own marks against measurements. In r²SCAN+rVV10, dimers' binding on metals had a median error of 47% (0.09 eV; always guessing the measured median gives 34%), too strong in 6 of 14, with the right sign in 10 of 11 changes over 0.1 eV. Lone atoms' binding, nearly all on metals, had a median error of 26% (0.53 eV; always guessing the measured median gives 15%), too strong in 21 of 26, with the right sign in 48 of 62 changes over 0.1 eV. Whether the flat cluster of six is the lower gave the observed wetting in 50 of 59 pairs, and wrongly said 'wets' in 9 and 'does not wet' in 0, while guessing that metals alone are wetted gets 50. No nitride, silica or passivated face was among these. A search of twice the effort from another seed, on 25 random pairs of this sort, ended over 0.1 eV lower for 8 of 129 structures and as much higher for 1 (by at most 1.2 eV, or 11% of that one's binding against free atoms). It found 6 forms that the first hadn't, and missed 3. With a denser mesh (and a metal one layer thicker) or a wider sheet, the binding per atom of 12 clusters of four against free atoms moved by at most 0.09 eV (2%). Heaped less flat moved by at most 0.11 eV (10% of its mean size), but for one case whose new search missed the lowest heap, by 2.0 eV.", "doubts": ["Some of these results are doubtful; see the notes after them."], "structures_in_r²SCAN+rVV10": {"surface_cell_ang": [[11.53, 0.0], [-5.77, 9.99]], "flat": {"shape": "a line", "raised_atoms": 0, "distances_between_neighbours_ang": [2.11], "each_atom's_nearest_in_the_slab_ang": ["H 3.01", "H 2.42, H 2.50, C 2.71, H 2.79"], "heights_over_the_clean_slab's_highest_atom_but_H_ang": [3.4, 2.63], "largest_move_of_a_slab_atom_but_H_ang": 0.07, "bader_charge_e": 0.07, "atoms'_Hirshfeld_moments_muB": [2.5, -2.4], "moment_of_the_cell_muB": 0.0, "highest_filled_and_lowest_empty_level_on_the_mesh_from_the_vacuum_eV": [-4.11, -3.24], "binding_within_the_cluster_lifted_off_and_frozen_eV": 3.79, "binding_of_that_frozen_cluster_to_the_slab_eV": 0.5, "distance_to_its_periodic_image_ang": 9.6, "atoms_from_its_middle_ang": ["W 0.98 -0.05 0.38", "W -0.98 0.05 -0.38"], "nearest_slab_atoms_ang": ["H -0.84 -0.75 -2.67", "H -1.05 1.03 -2.68", "C -1.46 0.08 -3.05", "H -2.49 -0.04 -2.72", "H 1.47 -0.06 -2.58"]}, "heaped": {"shape": "a line", "raised_atoms": 1, "distances_between_neighbours_ang": [2.11], "each_atom's_nearest_in_the_slab_ang": ["H 3.84", "H 2.28, H 2.29, H 2.29, H 2.46, H 2.46, H 2.46"], "heights_over_the_clean_slab's_highest_atom_but_H_ang": [3.69, 1.58], "largest_move_of_a_slab_atom_but_H_ang": 0.11, "bader_charge_e": 0.14, "atoms'_Hirshfeld_moments_muB": [2.4, -2.0], "moment_of_the_cell_muB": 0.0, "highest_filled_and_lowest_empty_level_on_the_mesh_from_the_vacuum_eV": [-3.97, -3.33], "binding_within_the_cluster_lifted_off_and_frozen_eV": 3.79, "binding_of_that_frozen_cluster_to_the_slab_eV": 0.54, "distance_to_its_periodic_image_ang": 11.5, "atoms_from_its_middle_ang": ["W 0.00 0.00 1.06", "W 0.00 0.00 -1.06"], "nearest_slab_atoms_ang": ["H -1.94 -0.11 -2.25", "H 1.08 -1.62 -2.26", "H 0.87 1.74 -2.25", "H -1.23 -1.78 -2.22", "H 2.16 -0.18 -2.22", "H -0.92 1.96 -2.22", "C -2.01 -1.14 -2.67", "C 2.00 -1.17 -2.67", "C 0.02 2.32 -2.66"]}}, "lone_adatom": {"in_r²SCAN+rVV10": {"each_atom's_nearest_in_the_slab_ang": ["H 2.79, H 2.85, H 2.93"], "heights_over_the_clean_slab's_highest_atom_but_H_ang": [2.78], "largest_move_of_a_slab_atom_but_H_ang": 0.02, "bader_charge_e": 0.05, "atoms'_Hirshfeld_moments_muB": [5.7], "moment_of_the_cell_muB": 6.0, "highest_filled_and_lowest_empty_level_on_the_mesh_from_the_vacuum_eV": [-4.2, -2.97]}}, "free_atom's_unpaired_electrons": {"r²SCAN+rVV10": 6.0}, "bulk_metal_cohesive_energy_eV": {"r²SCAN+rVV10": 8.35}, "clean_slab_in_r²SCAN+rVV10": {"band_edges_from_the_vacuum_on_a_3x3_mesh_through_Gamma_eV": [-3.96, -2.72]}, "notes_on_the_results": {"doubts": ["With 1 W a reacted structure lies lower in r²SCAN+rVV10, so the intact ones that the energies use are only metastable."]}, "run_times": ["relaxations with a learned potential, and not DFT, 6 runs (100 to 101 atoms): 1 to 9 s each on one shared H100.", "search for a cluster's structures on the learned potential PET-MAD-S v1.6.0, 2 runs (100 to 101 atoms): 764 to 968 s each on 8 vCPUs (AMD EPYC).", "search for a cluster's structures on the learned potential PET-OMat-S v1.0.0, 2 runs (100 to 101 atoms): 544 to 2,243 s each on 8 vCPUs (AMD EPYC).", "r²SCAN+rVV10 points of a first look at a cluster, in the DFT code, 12 runs (100 to 101 atoms): 100 to 298 s each on 8 vCPUs (AMD EPYC).", "r²SCAN+rVV10 points of a first look at a cluster (first steps chosen on PET-MAD-S v1.6.0, corrected to them), in the DFT code, 6 runs (100 to 101 atoms): 141 to 254 s each on 8 vCPUs (AMD EPYC).", "r²SCAN+rVV10 points of a first look at a cluster (first steps chosen on PET-OMat-S v1.0.0, corrected to them), in the DFT code, 7 runs (100 to 101 atoms): 114 to 745 s each on 8 vCPUs (AMD EPYC).", "r²SCAN+rVV10 points that relax a cluster (first steps chosen on PET-MAD-S v1.6.0, corrected to them), in the DFT code, 4 runs (100 to 101 atoms): 99 to 234 s each on 8 vCPUs (AMD EPYC).", "r²SCAN+rVV10 points that relax a cluster, in the DFT code, 6 runs (100 to 101 atoms): 39 to 167 s each on 8 vCPUs (AMD EPYC).", "r²SCAN+rVV10 points that relax a cluster, with the search for lower states, in the DFT code, 5 runs (100 to 101 atoms): 204 to 349 s each on 16 vCPUs (AMD EPYC).", "r²SCAN+rVV10 points that relax a cluster, with the search for lower states (first steps chosen on PET-MAD-S v1.6.0, corrected to them), in the DFT code, 2 runs (100 to 101 atoms): 295 to 562 s each on 16 vCPUs (AMD EPYC).", "PBEsol points that relax a cluster, with the search for lower states, in the DFT code, 2 runs (100 to 101 atoms): 196 to 331 s each on 16 vCPUs (AMD EPYC).", "rev-vdW-DF2 points that relax a cluster, with the search for lower states, in the DFT code, 2 runs (100 to 101 atoms): 129 to 432 s each on 16 vCPUs (AMD EPYC).", "HSE06+D3(BJ) single point of a cluster on its slab, with the search for lower states, in the DFT code, 3 runs (100 to 101 atoms): 38 to 55 s each on one H100.", "r²SCAN+rVV10 single points of a cluster lifted off its slab, with the search for lower states, in the DFT code, 2 runs (2 atoms): 134 to 190 s each on 8 vCPUs (AMD EPYC).", "PBEsol points that relax a cluster, with the search for lower states (first steps chosen on PET-MAD-S v1.6.0, corrected to them), in the DFT code (101 atoms): 342 s on 16 vCPUs (AMD EPYC).", "rev-vdW-DF2 points that relax a cluster, with the search for lower states (first steps chosen on PET-MAD-S v1.6.0, corrected to them), in the DFT code (101 atoms): 477 s on 16 vCPUs (AMD EPYC).", "r²SCAN+rVV10 relaxation of a clean slab (99 atoms): 93 s on 16 vCPUs (AMD EPYC).", "test of whether clusters break a slab's bonds, on the learned potential PET-MAD-S v1.6.0 (103 atoms): 255 s on 4 vCPUs (AMD EPYC).", "test of whether clusters break a slab's bonds, on the learned potential PET-OMat-S v1.0.0 (103 atoms): 391 s on 4 vCPUs (AMD EPYC).", "drawing of a cluster's random starts, 14 runs (100 to 105 atoms): 1 to 2 s each on 4 vCPUs (AMD EPYC).", "r²SCAN+rVV10 points that relax a cluster (first steps chosen on PET-OMat-S v1.0.0, corrected to them), in the DFT code, 2 runs (100 atoms): 110 to 183 s each on 8 vCPUs (AMD EPYC).", "PBEsol relaxation of a clean slab, 2 runs (99 atoms): 16 to 75 s each on 16 vCPUs (AMD EPYC).", "rev-vdW-DF2 relaxation of a clean slab, 2 runs (99 atoms): 27 to 80 s each on 16 vCPUs (AMD EPYC).", "r²SCAN+rVV10 single point of a clean slab, with the search for lower states, in the DFT code (99 atoms): 90 s on 16 vCPUs (AMD EPYC).", "r²SCAN+rVV10 states of a free atom in the DFT code (1 atoms): 32 s on 8 vCPUs (AMD EPYC).", "r²SCAN+rVV10 relaxation of a bulk metal in the DFT code (1 atoms): 8 s on 8 vCPUs (AMD EPYC).", "r²SCAN+rVV10 single point of a clean slab, for its band edges, in the DFT code (99 atoms): 9 s on one H200.", "PBEsol single point of a clean slab, with the search for lower states, in the DFT code (99 atoms): 69 s on 16 vCPUs (AMD EPYC).", "PBEsol states of a free atom in the DFT code (1 atoms): 14 s on 8 vCPUs (AMD EPYC).", "PBEsol relaxation of a bulk metal in the DFT code (1 atoms): 8 s on 8 vCPUs (AMD EPYC).", "rev-vdW-DF2 single point of a clean slab, with the search for lower states, in the DFT code (99 atoms): 63 s on 16 vCPUs (AMD EPYC).", "rev-vdW-DF2 states of a free atom in the DFT code (1 atoms): 27 s on 8 vCPUs (AMD EPYC).", "rev-vdW-DF2 relaxation of a bulk metal in the DFT code (1 atoms): 9 s on 8 vCPUs (AMD EPYC).", "HSE06+D3(BJ) single point of a clean slab, with the search for lower states, in the DFT code (99 atoms): 29 s on one H100.", "HSE06+D3(BJ) states of a free atom in the DFT code (1 atoms): 36 s on 8 vCPUs (AMD EPYC).", "HSE06+D3(BJ) single point of a clean slab, for its band edges, in the DFT code (99 atoms): 12 s on one H200."]}